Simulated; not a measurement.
{"material": "Fm-3m LaS(100) on I-42d CdSnP₂(100)", "family": "metals on semiconductors and insulators", "design": {"substrate": "CdSnP2", "film": "LaS", "fit": 1}, "method": "One abrupt interface between two stoichiometric slabs in vacuum, at 0 K, with the film strained to the substrate. Indices are on the axes of each space group's standard setting. Each crystal was relaxed beforehand in r²SCAN+rVV10 in VASP. The learned potential PET-MAD ranked its faces and endings, and with D3 chose the arrangement, and but for magnetic metals and some other magnets set the film's thinning and inner displacements and each slab's far face, which DFT holds as they are. r²SCAN+rVV10 in our DFT code (PAW, 480 eV, dipole correction) relaxed up to 6 Å on each side of the interface, and the same atoms of each slab alone, for up to three pairs of endings. The values are those of the pair with the highest work of separation less the cost of its two cuts, which is the potential's less what the bare slabs gain in DFT. Band edges are those of the unstrained bulk crystals in HSE06, plus any spin–orbit shift from r²SCAN in VASP, lined up by the atoms' potentials in each slab's middle, and followed to the interface along any field there.", "check_against_measurements": {"summary": "The barriers were compared with published measurements on 249 pairs, whatever face was measured and with a pair's two barriers related by its measured gap, and were 0.45 eV off for electrons and 0.53 for holes (root mean square), with the largest misses on wide gaps. Their differences between two substrates under one metal beat predicting none, though for electrons only narrowly without the gaps of over 5 eV, but those between two metals on one substrate didn't: they were 0.44 eV off against 0.38, though 70% of those measured at 0.2 eV or more had the right sign. The works were compared with those of 62 pairs, mostly from liquid drops on ceramics or glass and then raised by 28% (the median by which the solid metals' calculated surface energies exceed their liquids' measured surface tensions), and were 0.76 J/m² too high on average, most of all on nitrides, SiC and diamond, and their differences were worse than predicting none (1.04 against 0.54 J/m²). The dipole is unchecked. Where two metals' barriers were calculated to differ by 0.65 eV or more, the measured difference was typically a third of that, so a ranking of metals is the calculation's, and may not hold in real contacts. The 25 electron barriers that were calculated at 0.6 eV or less, with 1.5 eV or more for holes, were 0.5 eV too low on average. About a fifth of the library was added after this comparison: most of its magnets, ordered alloys and semimetals, every crystal of over 24 atoms, and those with Pr, Nd or a noble gas. Eleven electron barriers with those metals, seven of them Cr's, were then 0.77 eV off, or 0.43 without Cr on BN, which was 2.2 eV too low. Three more were stopped unfinished.", "properties": {"electron barrier": {"bar": "missed, with an error in a change of substrate of 0.63 eV, against a bar of 0.40 and 1.31 for predicting no change", "least_change_taken_as_resolved": "0.65 eV"}, "hole barrier": {"bar": "missed, with an error in a change of substrate of 0.80 eV, against a bar of 0.40 and 1.71 for predicting no change", "least_change_taken_as_resolved": "0.8 eV"}}, "failed": {"a barrier's change between two metals on one substrate": "an error of 0.44 eV, against a bar of 0.40 and 0.38 for predicting no change", "work of separation": "an error in a change of 1.04 J/m², against a bar of 0.45 and 0.54 for predicting no change"}}, "warnings": ["Nothing tests how far the two crystals would react in time, or whether this interface could be grown. Other faces, endings or oxygen contents can give very different values."], "caution": "Some of these results are doubtful; see the notes after them.", "substrate": {"formula": "CdSnP2", "space_group": "I-42d", "lattice_lengths_A": [5.911, 5.911, 11.564], "face": "(100)", "cells_in_the_ending": 1, "outer_planes_before_relaxing": "P₂, Cd₂Sn₂ at 1.5 Å, P₄ at 3.0 Å (the cut goes through a plane of P₄, and leaves it partly filled, with P₂)", "on_the_relaxed_bare_face": "each element's outermost atom lies at a depth of 0.0 Å for P, 1.5 Å for Sn and 1.7 Å for Cd", "hse06_gap_eV": 1.2, "r2scan_rvv10_gap_without_spin_orbit_coupling_eV": 0.82, "spin_orbit_coupling_included": true, "bare_ionisation_energy_eV": 5.47, "bare_electron_affinity_eV": 4.27}, "film": {"formula": "LaS", "space_group": "Fm-3m", "lattice_lengths_A": [5.866, 5.866, 5.866], "face": "(100)", "cells_in_the_ending": 1, "outer_planes_before_relaxing": "LaS, LaS at 2.9 Å", "on_the_relaxed_bare_face": "each element's outermost atom lies at a depth of 0.0 Å for S and 0.3 Å for La", "note": "The lattice lengths are the unstrained crystal's, and the bare levels the strained film's.", "bare_work_function_eV": 2.0}, "fit": "4 cells of LaS(100) on 1 of CdSnP₂(100), with [001] along [010], in 68.4 Å² and 96 atoms; the film is strained by +0.8% and −1.4% in the plane and +0.3% along its normal", "values": {"electron_barrier_eV": 0.76, "hole_barrier_eV": 0.44, "work_of_separation_J_per_m2": 1.24, "shortest_distance_across_A": 2.82, "interface_dipole_eV": -3.03}, "standard_errors": {}, "definitions": {"electron_barrier_eV": "The substrate's conduction edge less the Fermi level.", "hole_barrier_eV": "The Fermi level less the substrate's valence edge.", "work_of_separation_J_per_m2": "The energy to part the interface into two relaxed slabs, with the film still strained.", "shortest_distance_across_A": "The shortest distance between an atom of the substrate and one of the film.", "interface_dipole_eV": "How far joining raises the film's levels against the substrate's, from where a common vacuum level puts them."}, "search": ["the learned potential PET-MAD, with D3's dispersion, relaxed 32 placings, and has a work of separation of 1.14 J/m² for this one", "CdSnP₂ ends, before relaxing and in one cell of its face, in P₂, Cd₂Sn₂ at 1.5 Å, P₄ at 3.0 Å (the cut goes through a plane of P₄, and leaves it partly filled, with P₂)", "LaS ends, before relaxing and in one cell of its face, in LaS, LaS at 2.9 Å"], "other_endings": [], "bonding": "shortest distance across 2.82 Å (La–P, the film's atom first); contacts within 1.17 times their covalent radii and 0.7 Å of both atoms' shortest: La–P 5.9 per nm² at 2.82–2.94 Å, La–Cd 1.5 per nm² at 3.63 Å, La–Sn 1.5 per nm² at 3.85 Å", "structure": {"cell_A": [[5.911, 0.0, 0.0], [0.0, 11.564, 0.0], [0.0, 0.0, 48.0]], "symbols": "P P Cd Cd Sn Sn P P P P Cd Cd Sn Sn P P P P Cd Cd Sn Sn P P P P Cd Cd Sn Sn P P P P Cd Cd Sn Sn P P P P Cd Cd Sn Sn P P P P Cd Cd Sn Sn P P P P Cd Cd Sn Sn P P La S La S La S La S La S La S La S La S La S La S La S La S La S La S La S La S", "substrate_atoms": 64, "positions_from_the_learned_potential_A": [[3.88, 8.16, 6.71], [2.32, 9.69, 6.79], [5.4, 2.18, 8.59], [3.31, 6.33, 8.39], [0.06, 8.89, 8.18], [3.44, 0.09, 8.17], [4.55, 10.14, 9.85], [1.64, 1.32, 9.58], [1.31, 7.21, 9.64], [4.41, 4.33, 9.61], [2.92, 8.65, 11.12], [0.1, 0.06, 11.22], [2.9, 2.88, 11.11], [5.89, 5.75, 11.15], [1.48, 4.34, 12.57], [4.48, 7.23, 12.62], [4.39, 1.45, 12.62], [1.48, 10.12, 12.67], [0.0, 2.89, 14.1], [2.96, 5.78, 14.1], [0.0, 8.67, 14.1], [2.96, 0.0, 14.1], [4.43, 10.12, 15.53], [1.52, 1.45, 15.58], [1.43, 7.23, 15.58], [4.43, 4.34, 15.62], [2.96, 8.67, 17.05], [0.0, 0.0, 17.05], [2.96, 2.89, 17.05], [0.0, 5.78, 17.05], [1.48, 4.34, 18.49], [4.48, 7.23, 18.53], [4.39, 1.45, 18.53], [1.48, 10.12, 18.58], [0.0, 2.89, 20.01], [2.96, 5.78, 20.01], [0.0, 8.67, 20.01], [2.96, 0.0, 20.01], [4.43, 10.12, 21.44], [1.52, 1.45, 21.49], [1.43, 7.23, 21.49], [4.43, 4.34, 21.53], [2.96, 8.67, 22.97], [0.0, 0.0, 22.97], [2.96, 2.89, 22.97], [0.0, 5.78, 22.97], [1.48, 4.34, 24.4], [4.48, 7.23, 24.44], [4.39, 1.45, 24.44], [1.48, 10.12, 24.49], [0.03, 2.87, 25.9], [2.89, 5.85, 25.96], [0.0, 8.63, 25.95], [3.02, 11.51, 25.91], [4.36, 10.0, 27.43], [1.57, 1.4, 27.31], [1.4, 7.27, 27.55], [4.54, 4.46, 27.3], [2.21, 9.37, 28.93], [0.15, 11.41, 28.76], [3.11, 2.9, 28.62], [5.67, 5.95, 29.03], [1.59, 4.36, 29.99], [4.52, 1.41, 30.03], [3.18, 8.54, 41.03], [0.22, 8.54, 41.29], [0.23, 8.54, 38.23], [3.18, 8.54, 38.22], [3.19, 8.54, 35.28], [0.24, 8.54, 35.13], [0.26, 8.52, 31.89], [3.23, 8.51, 32.25], [3.18, 2.76, 41.03], [0.22, 2.76, 41.29], [0.23, 2.76, 38.23], [3.18, 2.76, 38.22], [3.17, 2.76, 35.38], [0.21, 2.76, 35.22], [0.2, 2.77, 32.02], [3.12, 2.79, 32.63], [0.22, 11.43, 41.03], [3.18, 11.43, 41.29], [3.18, 11.43, 38.23], [0.22, 11.43, 38.22], [0.24, 11.42, 35.33], [3.19, 11.43, 35.18], [3.19, 11.45, 32.01], [0.28, 11.35, 32.47], [0.22, 5.65, 41.03], [3.18, 5.65, 41.29], [3.18, 5.65, 38.23], [0.22, 5.65, 38.22], [0.21, 5.66, 35.37], [3.16, 5.66, 35.19], [3.18, 5.62, 32.03], [0.19, 5.72, 32.58]], "relaxed_positions_A": [[3.88, 8.16, 6.71], [2.32, 9.69, 6.79], [5.4, 2.18, 8.59], [3.31, 6.33, 8.39], [0.06, 8.89, 8.18], [3.44, 0.09, 8.17], [4.55, 10.14, 9.85], [1.64, 1.32, 9.58], [1.31, 7.21, 9.64], [4.41, 4.33, 9.61], [2.92, 8.65, 11.12], [0.1, 0.06, 11.22], [2.9, 2.88, 11.11], [5.89, 5.75, 11.15], [1.48, 4.34, 12.57], [4.48, 7.23, 12.62], [4.39, 1.45, 12.62], [1.48, 10.12, 12.67], [0.0, 2.89, 14.1], [2.96, 5.78, 14.1], [0.0, 8.67, 14.1], [2.96, 0.0, 14.1], [4.43, 10.12, 15.53], [1.52, 1.45, 15.58], [1.43, 7.23, 15.58], [4.43, 4.34, 15.62], [2.96, 8.67, 17.05], [0.0, 0.0, 17.05], [2.96, 2.89, 17.05], [0.0, 5.78, 17.05], [1.48, 4.34, 18.49], [4.48, 7.23, 18.53], [4.39, 1.45, 18.53], [1.48, 10.12, 18.58], [0.0, 2.89, 20.01], [2.96, 5.78, 20.01], [0.0, 8.67, 20.01], [2.96, 0.0, 20.01], [4.43, 10.12, 21.44], [1.52, 1.45, 21.49], [1.43, 7.23, 21.49], [4.43, 4.34, 21.53], [2.96, 8.67, 22.97], [0.0, 0.0, 22.97], [2.96, 2.89, 22.97], [0.0, 5.78, 22.97], [1.48, 4.34, 24.4], [4.48, 7.23, 24.44], [4.39, 1.45, 24.44], [1.48, 10.12, 24.49], [0.02, 2.88, 25.89], [2.88, 5.86, 25.95], [-0.0, 8.64, 25.95], [3.01, 11.52, 25.91], [4.37, 10.01, 27.45], [1.56, 1.41, 27.31], [1.4, 7.28, 27.54], [4.52, 4.45, 27.3], [2.19, 9.37, 28.93], [0.17, 11.42, 28.79], [3.08, 2.92, 28.63], [5.64, 5.98, 29.02], [1.56, 4.4, 30.01], [4.52, 1.43, 30.04], [3.16, 8.54, 41.05], [0.21, 8.54, 41.3], [0.21, 8.54, 38.25], [3.16, 8.54, 38.24], [3.17, 8.54, 35.33], [0.22, 8.54, 35.12], [0.24, 8.52, 31.87], [3.2, 8.52, 32.32], [3.16, 2.76, 41.05], [0.21, 2.76, 41.3], [0.21, 2.76, 38.25], [3.16, 2.76, 38.24], [3.16, 2.75, 35.41], [0.2, 2.76, 35.21], [0.18, 2.78, 32.03], [3.11, 2.77, 32.64], [0.21, 11.43, 41.05], [3.16, 11.43, 41.3], [3.17, 11.43, 38.25], [0.21, 11.43, 38.24], [0.22, 11.42, 35.37], [3.17, 11.42, 35.17], [3.16, 11.46, 31.98], [0.23, 11.36, 32.51], [0.21, 5.65, 41.05], [3.16, 5.65, 41.3], [3.17, 5.65, 38.25], [0.21, 5.65, 38.24], [0.21, 5.66, 35.4], [3.16, 5.66, 35.19], [3.15, 5.61, 32.07], [0.17, 5.72, 32.6]], "largest_force_eV_per_A": 0.015}, "notes_on_the_results": {"known_limit": "Against measurements of liquid metals on crystals with a gap, this method's works of separation did worse than predicting no change. They are those of ideal, clean faces, and can be many times the measured ones, above all on diamond, SiC and nitrides. Our DFT code often warns that a k-mesh, which is shifted off Γ, lacks the crystal's symmetry. For 107 bulk crystals with that warning, the HSE06 gaps were within 0.1 eV of VASP's. Its effect on the slabs is untested. ", "warnings": ["CdSnP₂'s bare levels, and so the dipole, are those of its partly filled plane, and may be far from a real surface's. So may the line-up, where the crystals hardly bond."]}, "run_times": ["structure search with the learned potential PET-MAD and D3 (96 atoms): 150 s on 16 vCPUs (AMD EPYC).", "r²SCAN+rVV10 potentials and edges of a bulk crystal in our DFT code (8 atoms): 12 s on 16 vCPUs (AMD EPYC).", "HSE06 band edges of a bulk crystal in our DFT code (8 atoms): 9 s on 16 vCPUs (AMD EPYC).", "r²SCAN+rVV10 relaxation of a slab in our DFT code, 3 runs (32 to 96 atoms): 53 to 338 s each on 16 vCPUs (Intel Xeon).", "r²SCAN+rVV10 single point of a slab in our DFT code, 3 runs (32 to 96 atoms): 39 to 263 s each on 16 vCPUs (Intel Xeon)."]}